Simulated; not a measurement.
{"material": "R-3m CaCN₂(01-12) on I4/mmm Bi₂O₂Se(101)", "family": "junctions of semiconductors and insulators", "design": {"substrate": "Bi2O2Se", "film": "CaCN2", "fit": 1}, "method": "One abrupt interface between two stoichiometric slabs in vacuum, at 0 K, with the film strained to the substrate. Indices are on the axes of each space group's standard setting. Each crystal was relaxed beforehand in r²SCAN+rVV10 in VASP. The learned potential PET-MAD ranked its faces and endings, and with D3 chose the arrangement, and but for magnetic metals and some other magnets set the film's thinning and inner displacements and each slab's far face, which DFT holds as they are. r²SCAN+rVV10 in our DFT code (PAW, 480 eV, dipole correction) relaxed up to 6 Å on each side of the interface, and the same atoms of each slab alone, for up to three pairs of endings. The values are those of the pair with the highest work of separation less the cost of its two cuts, which is the potential's less what the bare slabs gain in DFT. Band edges are those of the unstrained bulk crystals in HSE06, plus any spin–orbit shift, lined up by the atoms' potentials in each slab's middle, and followed to the interface along any field there. The spin–orbit shifts of Bi₂O₂Se are HSE06's own, on that build. They're how far the whole zone's edges move, against the mean potential, when the coupling is turned on.", "check_against_measurements": {"summary": "The valence offsets were compared with published measurements on 103 pairs, whatever face was measured, and the conduction offsets on 40, many of them derived from measured gaps. They were 0.91 and 0.93 eV off (root mean square). Half of the valence offsets were within 0.38 eV, but 19 missed by over 1 eV, and the worst by 3.9 eV. Sorted afterwards, those with a face that is said to be made neutral by a partly filled plane, or with a warning of a field, did no better than predicting no change, and those with a gap of over 6 eV were about 1.2 eV off. The work and the dipole are unchecked. About a fifth of the library was added after this comparison: most of its magnets, ordered alloys and semimetals, every crystal of over 24 atoms, and those with Pr, Nd or a noble gas.", "properties": {"valence offset": {"bar": "missed, with a mean error in a change of 0.92 eV, against a bar of 0.35 and 1.76 for predicting no change", "least_change_taken_as_resolved": "0.95 eV"}, "conduction offset": {"bar": "missed, with a mean error in a change of 0.70 eV, against a bar of 0.35 and 1.42 for predicting no change", "least_change_taken_as_resolved": "0.95 eV"}}}, "known_limit": "Our DFT code often warns that a k-mesh, which is shifted off Γ, lacks the crystal's symmetry. For 107 bulk crystals with that warning, the HSE06 gaps were within 0.1 eV of VASP's. Its effect on the slabs is untested.", "warnings": ["Nothing tests how far the two crystals would react in time, or whether this interface could be grown. Other faces, endings or oxygen contents can give very different values."], "caution": "Some of these results are doubtful; see the notes after them.", "substrate": {"formula": "Bi2O2Se", "space_group": "I4/mmm", "lattice_lengths_A": [3.884, 3.884, 12.224], "face": "(101)", "cells_in_the_ending": 1, "outer_planes_before_relaxing": "Bi, O at 0.4 Å, Se at 1.3 Å, O at 2.2 Å", "on_the_relaxed_bare_face": "each element's outermost atom lies at a depth of 0.0 Å for Bi, 0.2 Å for O and 1.1 Å for Se", "hse06_gap_eV": 0.86, "r2scan_rvv10_gap_without_spin_orbit_coupling_eV": 0.85, "spin_orbit_coupling_included": true, "bare_ionisation_energy_eV": 4.82, "bare_electron_affinity_eV": 3.97}, "film": {"formula": "CaCN2", "space_group": "R-3m", "lattice_lengths_A": [3.667, 3.667, 14.834], "face": "(01-12)", "cells_in_the_ending": 1, "outer_planes_before_relaxing": "N, CaC at 0.5 Å, N at 1.0 Å, N at 2.9 Å", "on_the_relaxed_bare_face": "each element's outermost atom lies at a depth of 0.0 Å for N, 0.3 Å for C and 0.4 Å for Ca", "note": "The lattice lengths are the unstrained crystal's, and the bare levels the strained film's.", "hse06_gap_eV": 4.85, "r2scan_rvv10_gap_without_spin_orbit_coupling_eV": 3.92, "spin_orbit_coupling_included": false, "bare_ionisation_energy_eV": 5.39, "bare_electron_affinity_eV": 0.54}, "fit": "5 cells of CaCN₂(01-12) on 4 of Bi₂O₂Se(101), with [2-201] along [1-1-1], in 99.6 Å² and 260 atoms; the film is strained by +3.6% and −2.5% in the plane and −0.2% along its normal", "values": {"valence_offset_eV": -0.57, "conduction_offset_eV": 3.43, "work_of_separation_J_per_m2": 0.46, "shortest_distance_across_A": 2.52, "interface_dipole_eV": 0.01, "alignment": "straddling (type I), with the lower conduction edge in Bi₂O₂Se and the higher valence edge in Bi₂O₂Se"}, "standard_errors": {}, "definitions": {"valence_offset_eV": "The film's valence edge less the substrate's.", "conduction_offset_eV": "The film's conduction edge less the substrate's.", "work_of_separation_J_per_m2": "The energy to part the interface into two relaxed slabs, with the film still strained.", "shortest_distance_across_A": "The shortest distance between an atom of the substrate and one of the film.", "interface_dipole_eV": "How far joining raises the film's levels against the substrate's, from where a common vacuum level puts them."}, "search": ["the learned potential PET-MAD, with D3's dispersion, relaxed 32 placings, and has a work of separation of 0.49 J/m² for this one", "Bi₂O₂Se ends, before relaxing and in one cell of its face, in Bi, O at 0.4 Å, Se at 1.3 Å, O at 2.2 Å", "CaCN₂ ends, before relaxing and in one cell of its face, in N, CaC at 0.5 Å, N at 1.0 Å, N at 2.9 Å"], "other_endings": [], "bonding": "shortest distance across 2.52 Å (Ca–O, the film's atom first); contacts within 1.17 times their covalent radii and 0.7 Å of both atoms' shortest: Ca–O 2.0 per nm² at 2.52–2.67 Å, N–Bi 1.0 per nm² at 2.54 Å, Ca–Bi 1.0 per nm² at 3.33 Å", "structure": {"cell_A": [[1.942, 6.413, 0.0], [-13.596, 6.413, 0.0], [0.0, 0.0, 56.0]], "symbols": "Bi O Se O Bi Bi O Se O Bi Bi O Se O Bi Bi O Se O Bi Bi O Se O Bi Bi O Se O Bi Bi O Se O Bi Bi O Se O Bi Bi O Se O Bi Bi O Se O Bi Bi O Se O Bi Bi O Se O Bi Bi O Se O Bi Bi O Se O Bi Bi O Se O Bi Bi O Se O Bi Bi O Se O Bi Bi O Se O Bi Bi O Se O Bi Bi O Se O Bi Bi O Se O Bi Bi O Se O Bi Bi O Se O Bi Bi O Se O Bi N Ca C N N Ca C N N Ca C N N Ca C N N Ca C N N Ca C N N Ca C N N Ca C N N Ca C N N Ca C N N Ca C N N Ca C N N Ca C N N Ca C N N Ca C N N Ca C N N Ca C N N Ca C N N Ca C N N Ca C N N Ca C N N Ca C N N Ca C N N Ca C N N Ca C N N Ca C N N Ca C N N Ca C N N Ca C N N Ca C N N Ca C N N Ca C N N Ca C N N Ca C N N Ca C N", "substrate_atoms": 120, "positions_from_the_learned_potential_A": [[-9.73, 7.77, 7.44], [-7.77, 9.01, 7.62], [-11.65, 5.84, 8.54], [-9.71, 8.64, 9.42], [-7.77, 9.84, 9.63], [-9.71, 6.87, 11.01], [-7.77, 8.17, 11.3], [-9.71, 11.12, 12.22], [-9.71, 7.62, 13.14], [-7.77, 8.82, 13.53], [-9.71, 5.83, 14.61], [-7.77, 7.03, 15.0], [-9.71, 9.94, 15.92], [-9.71, 6.44, 16.85], [-7.77, 7.64, 17.23], [-9.71, 4.65, 18.32], [-11.65, 5.85, 18.7], [-9.71, 8.77, 19.62], [-9.71, 5.27, 20.55], [-7.77, 6.47, 20.93], [-7.77, 9.89, 22.02], [-9.71, 11.09, 22.4], [-9.7, 7.59, 23.33], [-7.75, 10.54, 24.25], [-9.78, 11.81, 24.55], [-7.76, 8.82, 25.8], [-9.69, 10.0, 26.09], [-9.82, 6.57, 27.28], [-7.73, 9.56, 27.96], [-9.71, 10.74, 28.12], [-5.84, 7.77, 7.44], [-3.89, 9.01, 7.62], [-7.76, 5.84, 8.54], [-5.83, 8.64, 9.42], [-5.83, 3.43, 9.63], [-5.83, 6.87, 11.01], [-3.88, 8.17, 11.3], [-7.77, 4.71, 12.22], [-5.83, 7.62, 13.14], [-3.88, 8.82, 13.53], [-5.83, 5.83, 14.61], [-3.88, 7.03, 15.0], [-5.83, 9.94, 15.92], [-5.83, 6.44, 16.85], [-3.88, 7.64, 17.23], [-5.83, 4.65, 18.32], [-7.77, 5.85, 18.7], [-5.83, 8.77, 19.62], [-5.83, 5.27, 20.55], [-3.88, 6.47, 20.93], [-5.83, 3.48, 22.02], [-7.77, 4.68, 22.4], [-5.84, 7.61, 23.32], [-5.83, 4.14, 24.24], [-7.74, 5.36, 24.51], [-3.85, 8.86, 26.01], [-5.82, 10.04, 26.08], [-5.89, 6.73, 27.24], [-5.78, 3.32, 28.1], [-7.91, 4.52, 28.09], [-0.02, 1.36, 7.44], [-11.66, 9.01, 7.62], [0.01, 5.84, 8.54], [-0.0, 2.23, 9.42], [-11.66, 9.84, 9.63], [-0.0, 0.46, 11.01], [-11.65, 8.17, 11.3], [-0.0, 4.71, 12.22], [-0.0, 1.2, 13.14], [-11.65, 8.82, 13.53], [-11.65, 12.24, 14.61], [-11.65, 7.03, 15.0], [-0.0, 3.53, 15.92], [-0.0, 0.03, 16.85], [-11.65, 7.64, 17.23], [-11.65, 11.06, 18.32], [0.0, 5.85, 18.7], [-0.0, 2.35, 19.62], [-11.65, 11.68, 20.55], [-11.65, 6.47, 20.93], [-11.65, 9.89, 22.02], [0.0, 4.68, 22.4], [0.01, 1.16, 23.28], [-11.65, 10.55, 24.24], [-0.03, 5.43, 24.53], [-11.72, 8.82, 25.92], [-0.02, 3.69, 26.12], [-13.55, 6.5, 26.95], [-11.68, 9.67, 27.92], [0.02, 4.62, 28.09], [-1.96, 7.77, 7.44], [-1.94, 2.59, 7.62], [-3.88, 5.84, 8.54], [-3.89, 2.23, 9.42], [-1.94, 3.43, 9.63], [-1.94, 6.87, 11.01], [-1.94, 1.75, 11.3], [-3.88, 4.71, 12.22], [-1.94, 7.62, 13.14], [-1.94, 2.41, 13.53], [-1.94, 5.83, 14.61], [0.0, 7.03, 15.0], [-3.88, 3.53, 15.92], [-1.94, 6.44, 16.85], [-1.94, 1.23, 17.23], [-1.94, 4.65, 18.32], [-3.88, 5.85, 18.7], [-3.88, 2.35, 19.62], [-1.94, 5.27, 20.55], [0.0, 6.47, 20.93], [-1.94, 3.48, 22.02], [-3.88, 4.68, 22.4], [-1.97, 7.59, 23.26], [-1.95, 4.17, 24.21], [-3.81, 5.39, 24.49], [-1.97, 2.46, 26.18], [-3.89, 3.68, 26.1], [-1.87, 6.57, 26.89], [-1.89, 3.38, 28.17], [-4.06, 4.83, 28.04], [-0.5, 6.57, 48.56], [-1.19, 2.17, 48.13], [-0.24, 5.44, 48.21], [-3.48, 3.0, 47.83], [-1.15, 2.0, 45.73], [-3.43, 2.82, 45.32], [-0.9, 0.89, 45.28], [-2.22, 4.91, 44.83], [-3.34, 2.51, 42.87], [1.37, 5.89, 42.39], [-1.15, 7.82, 42.39], [-0.9, 6.71, 41.9], [1.54, 5.63, 39.95], [-0.73, 6.45, 39.47], [-1.7, 3.24, 39.47], [-3.01, 7.26, 38.99], [-0.57, 6.18, 37.04], [-1.29, 1.87, 36.56], [-0.32, 5.07, 36.56], [-3.57, 2.69, 36.08], [-1.22, 1.63, 34.12], [-3.52, 2.37, 33.63], [-0.96, 0.49, 33.73], [-2.27, 4.45, 33.15], [-3.46, 2.02, 31.12], [1.28, 5.7, 31.0], [-1.28, 7.29, 30.72], [-1.03, 6.14, 30.38], [-3.99, 5.29, 48.56], [-2.75, 7.3, 48.13], [-3.74, 4.15, 48.21], [-5.04, 8.13, 47.83], [-2.7, 7.13, 45.73], [-4.98, 7.95, 45.32], [-2.46, 6.02, 45.28], [-5.71, 3.62, 44.83], [-4.89, 7.64, 42.87], [-2.12, 4.61, 42.39], [-4.65, 6.54, 42.39], [-4.4, 5.43, 41.9], [-1.95, 4.34, 39.95], [-4.23, 5.16, 39.47], [-3.26, 8.37, 39.47], [-6.51, 5.98, 38.99], [-4.06, 4.9, 37.04], [-2.84, 7.0, 36.56], [-3.81, 3.79, 36.56], [-5.12, 7.82, 36.08], [-2.78, 6.67, 34.07], [-5.07, 7.54, 33.63], [-2.53, 5.56, 33.61], [-5.78, 3.2, 33.11], [-5.03, 7.24, 31.12], [-2.15, 4.03, 30.77], [-4.74, 6.09, 30.82], [-4.45, 4.94, 30.5], [-7.49, 4.01, 48.56], [-6.24, 6.02, 48.13], [-5.29, 9.28, 48.21], [-8.53, 6.85, 47.83], [-6.2, 5.85, 45.73], [-8.48, 6.66, 45.32], [-5.95, 4.74, 45.28], [-7.27, 8.75, 44.83], [-8.39, 6.36, 42.87], [-5.62, 3.33, 42.39], [-8.14, 5.25, 42.39], [-7.89, 4.15, 41.9], [-5.45, 3.06, 39.95], [-7.73, 3.88, 39.47], [-6.75, 7.09, 39.47], [-8.06, 11.11, 38.99], [-7.56, 3.61, 37.04], [-6.34, 5.71, 36.56], [-5.37, 8.92, 36.56], [-8.62, 6.53, 36.08], [-6.26, 5.41, 34.06], [-8.52, 6.3, 33.65], [-6.02, 4.3, 33.59], [-7.31, 8.37, 33.06], [-8.48, 6.07, 31.17], [-5.69, 2.86, 30.65], [-8.22, 4.9, 30.92], [-7.95, 3.76, 30.54], [-9.04, 9.14, 48.56], [-9.74, 4.73, 48.13], [-8.79, 8.0, 48.21], [-10.09, 11.98, 47.83], [-7.75, 10.98, 45.73], [-10.03, 11.79, 45.32], [-7.51, 9.87, 45.28], [-10.76, 7.47, 44.83], [-9.94, 11.49, 42.87], [-7.17, 8.46, 42.39], [-9.7, 10.38, 42.39], [-9.45, 9.28, 41.9], [-7.0, 8.19, 39.95], [-9.28, 9.01, 39.47], [-10.25, 5.8, 39.47], [-11.56, 9.83, 38.99], [-9.11, 8.74, 37.04], [-7.89, 10.84, 36.56], [-8.86, 7.64, 36.56], [-10.17, 11.66, 36.08], [-7.78, 10.57, 34.07], [-10.05, 11.41, 33.69], [-7.54, 9.47, 33.56], [-10.79, 7.09, 33.18], [-10.03, 11.27, 31.21], [-7.28, 8.14, 30.55], [-9.78, 10.1, 30.93], [-9.52, 8.98, 30.52], [-12.54, 7.85, 48.56], [-11.29, 9.86, 48.13], [-12.29, 6.72, 48.21], [0.01, 4.28, 47.83], [-11.25, 9.7, 45.73], [0.07, 4.1, 45.32], [-11.0, 8.58, 45.28], [1.28, 6.19, 44.83], [0.16, 3.79, 42.87], [-10.67, 7.18, 42.39], [0.4, 2.69, 42.39], [-12.94, 8.0, 41.9], [-10.5, 6.91, 39.95], [-12.78, 7.73, 39.47], [-11.8, 10.94, 39.47], [-1.46, 2.13, 38.99], [-12.61, 7.46, 37.04], [-11.39, 9.56, 36.56], [-12.36, 6.36, 36.56], [-0.07, 3.97, 36.08], [-11.29, 9.31, 34.1], [0.02, 3.69, 33.66], [-11.04, 8.2, 33.64], [1.23, 5.78, 33.34], [0.19, 3.56, 31.1], [-10.75, 6.95, 30.75], [0.41, 2.37, 30.81], [-13.0, 7.62, 30.54]], "relaxed_positions_A": [[-9.73, 7.77, 7.44], [-7.77, 9.01, 7.62], [-11.65, 5.84, 8.54], [-9.71, 8.64, 9.42], [-7.77, 9.84, 9.63], [-9.71, 6.87, 11.01], [-7.77, 8.17, 11.3], [-9.71, 11.12, 12.22], [-9.71, 7.62, 13.14], [-7.77, 8.82, 13.53], [-9.71, 5.83, 14.61], [-7.77, 7.03, 15.0], [-9.71, 9.94, 15.92], [-9.71, 6.44, 16.85], [-7.77, 7.64, 17.23], [-9.71, 4.65, 18.32], [-11.65, 5.85, 18.7], [-9.71, 8.77, 19.62], [-9.71, 5.27, 20.55], [-7.77, 6.47, 20.93], [-7.77, 9.89, 22.02], [-9.71, 11.09, 22.4], [-9.69, 7.58, 23.33], [-7.74, 10.53, 24.26], [-9.78, 11.81, 24.53], [-7.76, 8.84, 25.83], [-9.69, 10.0, 26.11], [-9.81, 6.54, 27.31], [-7.72, 9.55, 28.0], [-9.75, 10.74, 28.13], [-5.84, 7.77, 7.44], [-3.89, 9.01, 7.62], [-7.76, 5.84, 8.54], [-5.83, 8.64, 9.42], [-5.83, 3.43, 9.63], [-5.83, 6.87, 11.01], [-3.88, 8.17, 11.3], [-7.77, 4.71, 12.22], [-5.83, 7.62, 13.14], [-3.88, 8.82, 13.53], [-5.83, 5.83, 14.61], [-3.88, 7.03, 15.0], [-5.83, 9.94, 15.92], [-5.83, 6.44, 16.85], [-3.88, 7.64, 17.23], [-5.83, 4.65, 18.32], [-7.77, 5.85, 18.7], [-5.83, 8.77, 19.62], [-5.83, 5.27, 20.55], [-3.88, 6.47, 20.93], [-5.83, 3.48, 22.02], [-7.77, 4.68, 22.4], [-5.84, 7.59, 23.32], [-5.83, 4.13, 24.25], [-7.74, 5.37, 24.5], [-3.86, 8.87, 26.0], [-5.81, 10.05, 26.12], [-5.87, 6.69, 27.23], [-5.77, 3.29, 28.12], [-7.93, 4.54, 28.1], [-0.02, 1.36, 7.44], [-11.66, 9.01, 7.62], [0.01, 5.84, 8.54], [-0.0, 2.23, 9.42], [-11.66, 9.84, 9.63], [-0.0, 0.46, 11.01], [-11.65, 8.17, 11.3], [0.0, 4.71, 12.22], [0.0, 1.2, 13.14], [-11.65, 8.82, 13.53], [-11.65, 12.24, 14.61], [-11.65, 7.03, 15.0], [0.0, 3.53, 15.92], [0.0, 0.03, 16.85], [-11.65, 7.64, 17.23], [-11.65, 11.06, 18.32], [0.0, 5.85, 18.7], [0.0, 2.35, 19.62], [-11.65, 11.68, 20.55], [-11.65, 6.47, 20.93], [-11.65, 9.89, 22.02], [0.0, 4.68, 22.4], [0.02, 1.15, 23.3], [-11.65, 10.54, 24.25], [-0.05, 5.42, 24.52], [-11.72, 8.83, 25.9], [-0.02, 3.67, 26.12], [-13.54, 6.48, 27.02], [-11.69, 9.64, 27.92], [0.02, 4.58, 28.09], [-1.96, 7.77, 7.44], [-1.94, 2.59, 7.62], [-3.88, 5.84, 8.54], [-3.89, 2.23, 9.42], [-1.94, 3.43, 9.63], [-1.94, 6.87, 11.01], [-1.94, 1.75, 11.3], [-3.88, 4.71, 12.22], [-1.94, 7.62, 13.14], [-1.94, 2.41, 13.53], [-1.94, 5.83, 14.61], [0.0, 7.03, 15.0], [-3.88, 3.53, 15.92], [-1.94, 6.44, 16.85], [-1.94, 1.23, 17.23], [-1.94, 4.65, 18.32], [-3.88, 5.85, 18.7], [-3.88, 2.35, 19.62], [-1.94, 5.27, 20.55], [0.0, 6.47, 20.93], [-1.94, 3.48, 22.02], [-3.88, 4.68, 22.4], [-1.96, 7.57, 23.28], [-1.95, 4.16, 24.21], [-3.81, 5.39, 24.5], [-1.98, 2.44, 26.19], [-3.89, 3.66, 26.12], [-1.87, 6.54, 26.93], [-1.86, 3.33, 28.19], [-4.07, 4.8, 28.06], [-0.52, 6.55, 48.49], [-1.22, 2.15, 48.06], [-0.27, 5.42, 48.14], [-3.51, 2.98, 47.76], [-1.17, 1.98, 45.66], [-3.45, 2.8, 45.25], [-0.93, 0.87, 45.21], [-2.24, 4.89, 44.76], [-3.36, 2.49, 42.8], [1.35, 5.87, 42.32], [-1.17, 7.8, 42.32], [-0.92, 6.69, 41.83], [1.52, 5.61, 39.88], [-0.76, 6.42, 39.4], [-1.73, 3.22, 39.4], [-3.03, 7.24, 38.92], [-0.59, 6.16, 36.97], [-1.31, 1.85, 36.49], [-0.34, 5.05, 36.49], [-3.59, 2.66, 36.01], [-1.23, 1.63, 34.06], [-3.55, 2.38, 33.58], [-0.98, 0.49, 33.7], [-2.29, 4.43, 33.14], [-3.47, 2.06, 31.13], [1.24, 5.75, 30.96], [-1.31, 7.31, 30.75], [-1.08, 6.16, 30.42], [-4.02, 5.27, 48.49], [-2.77, 7.28, 48.06], [-3.76, 4.13, 48.14], [-5.06, 8.11, 47.76], [-2.72, 7.11, 45.66], [-5.01, 7.93, 45.25], [-2.48, 6.0, 45.21], [-5.73, 3.6, 44.76], [-4.92, 7.62, 42.8], [-2.14, 4.59, 42.32], [-4.67, 6.52, 42.32], [-4.42, 5.41, 41.83], [-1.98, 4.32, 39.88], [-4.25, 5.14, 39.4], [-3.28, 8.35, 39.4], [-6.53, 5.96, 38.92], [-4.08, 4.87, 36.97], [-2.87, 6.98, 36.49], [-3.84, 3.77, 36.49], [-5.14, 7.8, 36.01], [-2.78, 6.67, 34.04], [-5.08, 7.51, 33.56], [-2.54, 5.55, 33.58], [-5.8, 3.16, 33.1], [-5.06, 7.24, 31.1], [-2.17, 4.04, 30.74], [-4.78, 6.08, 30.84], [-4.49, 4.92, 30.56], [-7.51, 3.99, 48.49], [-6.27, 6.0, 48.06], [-5.32, 9.26, 48.14], [-8.56, 6.83, 47.76], [-6.22, 5.83, 45.66], [-8.5, 6.64, 45.25], [-5.98, 4.72, 45.21], [-7.29, 8.73, 44.76], [-8.41, 6.34, 42.8], [-5.64, 3.31, 42.32], [-8.16, 5.23, 42.32], [-7.92, 4.13, 41.83], [-5.47, 3.04, 39.88], [-7.75, 3.86, 39.4], [-6.78, 7.07, 39.4], [-8.08, 11.09, 38.92], [-7.58, 3.59, 36.97], [-6.36, 5.69, 36.49], [-5.39, 8.9, 36.49], [-8.64, 6.51, 36.01], [-6.26, 5.39, 34.03], [-8.53, 6.26, 33.59], [-6.03, 4.27, 33.57], [-7.34, 8.33, 33.07], [-8.5, 6.07, 31.12], [-5.71, 2.83, 30.6], [-8.24, 4.89, 30.92], [-7.97, 3.74, 30.62], [-9.07, 9.12, 48.49], [-9.76, 4.71, 48.06], [-8.81, 7.98, 48.14], [-10.11, 11.96, 47.76], [-7.77, 10.96, 45.66], [-10.06, 11.77, 45.25], [-7.53, 9.85, 45.21], [-10.78, 7.45, 44.76], [-9.97, 11.47, 42.8], [-7.19, 8.44, 42.32], [-9.72, 10.36, 42.32], [-9.47, 9.26, 41.83], [-7.02, 8.17, 39.88], [-9.3, 8.99, 39.4], [-10.27, 5.78, 39.4], [-11.58, 9.81, 38.92], [-9.13, 8.72, 36.97], [-7.92, 10.82, 36.49], [-8.89, 7.62, 36.49], [-10.19, 11.64, 36.01], [-7.79, 10.55, 34.03], [-10.06, 11.39, 33.62], [-7.56, 9.43, 33.55], [-10.81, 7.05, 33.16], [-10.07, 11.29, 31.16], [-7.31, 8.14, 30.52], [-9.81, 10.11, 30.93], [-9.54, 8.97, 30.59], [-12.56, 7.83, 48.49], [-11.32, 9.84, 48.06], [-12.31, 6.7, 48.14], [-0.01, 4.26, 47.76], [-11.27, 9.68, 45.66], [0.04, 4.08, 45.25], [-11.03, 8.56, 45.21], [1.26, 6.17, 44.76], [0.13, 3.77, 42.8], [-10.69, 7.16, 42.32], [0.38, 2.67, 42.32], [-12.97, 7.98, 41.83], [-10.52, 6.89, 39.88], [-12.8, 7.71, 39.4], [-11.83, 10.91, 39.4], [-1.48, 2.11, 38.92], [-12.63, 7.44, 36.97], [-11.41, 9.54, 36.49], [-12.38, 6.34, 36.49], [-0.09, 3.95, 36.01], [-11.3, 9.29, 34.05], [0.01, 3.68, 33.61], [-11.05, 8.17, 33.61], [1.22, 5.76, 33.32], [0.19, 3.61, 31.11], [-10.77, 6.96, 30.7], [0.4, 2.41, 30.86], [-13.01, 7.66, 30.62]], "largest_force_eV_per_A": 0.063}, "notes_on_the_results": {"warnings": ["The comparison with measurements had no search of the whole zone, and took every spin–orbit shift from r²SCAN, so it doesn't test how the edges of Bi₂O₂Se are found here."]}, "run_times": ["structure search with the learned potential PET-MAD and D3 (260 atoms): 542 s on 16 vCPUs (Intel Xeon).", "r²SCAN+rVV10 potentials and edges of a bulk crystal in our DFT code, 2 runs (4 to 5 atoms): 5 s each on 16 vCPUs (AMD EPYC).", "HSE06 band edges of a bulk crystal in our DFT code, 2 runs (4 to 5 atoms): 6 to 8 s each on 16 vCPUs (AMD EPYC, Intel Xeon).", "r²SCAN+rVV10 relaxation of a slab in our DFT code (260 atoms): 2,103 s on 60 vCPUs (Intel Xeon).", "r²SCAN+rVV10 single point of a slab in our DFT code (260 atoms): 444 s on 60 vCPUs (Intel Xeon).", "r²SCAN+rVV10 relaxation of a slab in our DFT code, 2 runs (120 to 140 atoms): 161 to 174 s each on 16 vCPUs (AMD EPYC).", "r²SCAN+rVV10 single point of a slab in our DFT code, 2 runs (120 to 140 atoms): 53 to 105 s each on 16 vCPUs (AMD EPYC).", "HSE06 band edges of Bi₂O₂Se, at listed points and over the zone, in our DFT code (5 atoms): 14 s on 16 vCPUs (AMD EPYC).", "HSE06 band edges of Bi₂O₂Se over the zone, without and with spin–orbit coupling, each started from r²SCAN, in our DFT code (5 atoms): 34 s on 16 vCPUs (Intel Xeon).", "HSE06 band edges of CaCN₂, at listed points and over the zone, in our DFT code (4 atoms): 11 s on 16 vCPUs (Intel Xeon)."]}